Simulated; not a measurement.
{"formula": "AcBi2O4At", "space_group": "P4/mmm", "property": "orbital make-up of the electronic states", "method": {"name": "r²SCAN, with Löwdin's projections of the states", "program": "our DFT code", "known_error": "In our tests on 61 crystals, our DFT code and VASP agreed within 0.05 eV on a centre and 1 point on a share nine times in ten, but another choice of orbitals often changes a share by 10 to 60% of itself, and typically moves a centre by 0.1 eV, or by 0.3 for an early metal's d and 0.7 for a metal's p."}, "notes": ["Our DFT code projects the states on free atoms' orbitals, made orthogonal by Löwdin's method, and our own script averages over energy, so counts and shares are approximate.", "A shell's centre is the mean energy of the middle 80% of its filled states, over all its element's atoms, and its marks are the means around their 10% and 90% points. Its count includes its share of the bonds, so a formally empty shell has one too.", "What a shell has below the lowest energy that is counted, as in the 2s bands of N, O and F, is left out, so its count can be short.", "Energies are from the valence-band top, and states are counted down to −12 eV, or −17 for Bi 6s. A shell may have gaps between its marks, so its centre is a mean and needn't be a level. Weight in a distant band can pull a mark far out, and the centre too.", "The shares of the highest filled and the lowest empty state are means over any states that are degenerate with them. Those within 0.3 eV can differ, since a flatter band nearby can outweigh that state.", "The rest of the states lies in shells that aren't named, such as most elements' outer s, or in no orbital, as between the atoms. Most metals' empty p shells aren't projected on, so their neighbours' counts and shares take in part of that weight.", "The d shell of Ac is wide enough to take in part of the neighbours' states, so its weight in the filled states can be too high.", "The f shell of Ac is empty in the free atom, so its count is mixed in from other states, and its weight in the filled states depends much on the projection.", "These states are calculated without spin–orbit coupling, which would split At 6p and Bi 6p, and could mix or swap the make-up of the band edges.", "The remaining notes are on the crystal's structure and ground state.", "Nearly all the compounds of At from which the hull is built are copies of like elements' compounds, so a missing competing phase is likelier than usual.", "Spin–orbit coupling, left out unless a result names it, is strong in At. In our r²SCAN tests it raised four astatides' formation energies by 0.2 eV per At atom, lowered KAtF₄'s by as much, and narrowed the astatides' gaps by up to 0.9 eV.", "The ground state's two gaps alone don't show whether spin–orbit coupling has inverted the bands.", "With spin–orbit coupling a gap in r²SCAN is usually too narrow, unless the bands are inverted, so it needn't be nearer the real one than the gap without."], "values": {"filled_shells": {"Bi 6s": {"electrons_per_atom": 1.7, "centre_eV": -9.2, "lower_mark_eV": -10.9, "upper_mark_eV": -2.2}, "Bi 6p": {"electrons_per_atom": 1.5, "centre_eV": -3.88, "lower_mark_eV": -4.8, "upper_mark_eV": -2.0}, "Ac 6d": {"electrons_per_atom": 1.0, "centre_eV": -3.32, "lower_mark_eV": -5.6, "upper_mark_eV": -1.8}, "Ac 5f": {"electrons_per_atom": 0.4, "centre_eV": -2.73, "lower_mark_eV": -7.7, "upper_mark_eV": -1.3}, "O 2p": {"electrons_per_atom": 4.8, "centre_eV": -2.72, "lower_mark_eV": -5.0, "upper_mark_eV": -1.4}, "At 6p": {"electrons_per_atom": 5.4, "centre_eV": -1.47, "lower_mark_eV": -3.4, "upper_mark_eV": -0.5}}, "shares_within_0.3_eV_of_the_valence_band_top_percent": {"At 6p": 95, "O 2p": 3, "Bi 6p": 1, "the rest": 1}, "shares_within_0.3_eV_of_the_conduction_band_bottom_percent": {"Bi 6p": 75, "At 6p": 5, "O 2p": 5, "Ac 6d": 2, "Bi 6s": 1, "the rest": 12}, "shares_of_the_highest_filled_state_percent": {"At 6p": 99, "O 2p": 1, "the rest": 1}, "shares_of_the_lowest_empty_state_percent": {"Bi 6p": 80, "O 2p": 4, "Ac 6d": 2, "Bi 6s": 1, "the rest": 13}}, "structure": {"cell": {"a": 4.073, "c": 10.04}, "sites": [["Bi", "2g", 0, 0, 0.2597], ["Ac", "1c", 0.5, 0.5, 0], ["O", "4i", 0, 0.5, 0.1578], ["At", "1d", 0.5, 0.5, 0.5]], "relaxed_in": "r²SCAN", "starting_structure": "a guess, made by putting other elements into another crystal's structure, with its cell estimated from like compounds, by learned potentials and a fit to DFT's volumes"}, "ground_state": {"method": "r²SCAN", "program": "our DFT code", "energy_above_hull_meV_per_atom": 0, "magnetic_order": "none"}, "notes_on_the_results": {"notes": ["The remaining notes are on the crystal's structure and ground state.", "At its size, the gap in r²SCAN is typically 20 to 40% too narrow, by our tests, and can be under half the real one."]}, "run_times": {"this_property": ["Our DFT code, r²SCAN single point with density of states (8 atoms, 147 k-points, 1,176-point k-mesh for the density of states): 11 s on 16 vCPUs (Intel Xeon)."]}}